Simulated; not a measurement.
{"property": "structure and energy of a dislocation's core", "host": "AlAs", "host_structure": "zinc-blende", "dislocation": "90° Shockley partial", "burgers_vector": "1/6⟨112⟩, 2.32 Å long", "line": "⟨110⟩", "glide_plane": "{111}", "form": "glide set, with the single-period reconstruction", "series": "The 90° Shockley partial by host and by form, and the dislocations of AlAs.", "cell": "A periodic cell of 288 atoms, 8.0 Å long along the line, has two straight dislocations of opposite sign, joined by a ribbon of intrinsic stacking fault. Each lies 20 Å from the nearest other, and the cell was strained to cancel its mean stress, except along the line. The two cores are chemically unlike, and can carry opposite charges, which shifts each one's electrostatic potential.", "method": "Plane-wave PAW DFT, at 0 K, with no vibrations or spin–orbit coupling. Every run has a cutoff of 330 eV (the middle of its fade, and below the program's default for many elements), with the DFT code's larger frozen core for As, and Gaussian smearing of 0.01 eV. r²SCAN relaxed the structures, at its own lattice. The values in HSE06 and a dielectric-dependent r²SCAN hybrid (12.1% exact exchange, which is 1/ε∞ in r²SCAN) are single points on those. Each supercell's energy follows the DFT code's search for lower electronic states, magnetic ones included. Forces are under 0.005 eV/Å on a 1×1×2 k-mesh that is shifted by a quarter step. The final energies and bands are on Γ-centred meshes, of 1×1×6 in r²SCAN, and 1×1×4 in HSE06 and the dielectric-dependent r²SCAN hybrid.", "search": "Classical potentials, fitted to other crystals of this sort or to this one, relaxed 708 starts from elasticity, some after heating. DFT relaxed 3 of their low or well-known forms. The learned potential PET-MAD then relaxed 320 random leaps from the lowest, and DFT relaxed 2 of its other forms. Only neutral, stoichiometric cells of this period were tried.", "definition": "Energies are for each Å of one dislocation, as the mean of the two. The excess is over the same atoms in the perfect crystal, and depends on this cell. The core's energy is that less the array's anisotropic elastic energy and the fault's, such that a lone dipole of width d along x has 2 E_core + 2 K ln(d/b) + γd. So it depends on the choice of b as the core's radius. The excess volume is the cell's over the crystal's for the same atoms, at the crystal's length along the line. Forms are compared by the core's energy, with r²SCAN's elastic and fault energies in every method.", "known_errors": "This kind of calculation missed its check against measurements. Only 4 of 11 HSE06 level depths were within a factor of 1.5 (median error 61%), and those of partials in CdTe, ZnSe and GaN, which charge each other in these cells, were 680–850% too deep. r²SCAN matched 9 of 11 imaged forms, no better than guessing, missing AlN's edge and GaN's mixed core. Two spacings in CdTe were 1% and 11% too wide. Energies and bond lengths are unchecked. For the lowest forms of 12 partials and Lomer dislocations, a cell with 1.8 times the atoms changed the core's energy by 0.005 eV/Å (2%) on average, and the array's HSE06 gap by 0.05 eV (5%). Split and metallic cores can change several times as much. In 19 random cases, twice as many leaps from another seed found a lower form twice, by up to 0.015 eV/Å (4%), and once missed the first search's, by 0.07 eV/Å (12%). In 58 tests of r²SCAN, PBEsol and RPBE on small cells, these settings gave forces within 0.5% of those at 600 eV with the default cores.", "doubts": ["Some of these results are doubtful; see the notes after them."], "excess_energy_eV_per_ang": {"r²SCAN": 0.659, "HSE06": 0.662, "dielectric-dependent r²SCAN hybrid": 0.689}, "agreement": "They span 0.030 eV/Å, or 4% of their mean size.", "in_r²SCAN": {"core_energy_eV_per_ang": 0.314, "elastic_energy_eV_per_ang": 0.327, "prefactor_K_eV_per_ang": 0.161, "fault_energy_mJ_per_m2": 27, "excess_volume_ang3_per_ang": -0.2, "crystal": {"lattice_ang": {"a": 5.68}, "stiffness_GPa": {"C11": 116, "C12": 55, "C44": 58}}}, "forms": {"energy_over_r²SCAN's_lowest_form_eV_per_ang": {"glide set, with the double-period reconstruction": {"r²SCAN": 0.0, "HSE06": 0.0, "dielectric-dependent r²SCAN hybrid": 0.0}, "glide set, with the single-period reconstruction": {"r²SCAN": 0.035, "HSE06": 0.055, "dielectric-dependent r²SCAN hybrid": 0.048}, "As core: glide set, unreconstructed; Al core: another bonding, which relaxed from the start 'glide set, unreconstructed'": {"r²SCAN": 0.042, "HSE06": 0.062, "dielectric-dependent r²SCAN hybrid": 0.051}}, "agreement": "No method puts another form more than 0.005 eV/Å below r²SCAN's lowest."}, "Kohn_Sham_levels": {"about": "In eV above the perfect crystal's valence edge, as the potential at the atoms farthest from the cores places it, and at the mesh's k-points. Each lowest_empty_level includes any fall that r²SCAN finds on a mesh with 3×3 points across the line, which catches valleys away from Γ. They include the shifts from the array's strain and its fault. Where has_gap is false, bands overlap or are partly filled. bands has up to four filled and four empty ones that reach into the gap (in a magnetic cell each is one spin's), each as its lowest and highest level, its filling, and at its end nearest mid-gap its shares within 2.3 bonds of the As core and the Al core (where an even spread gives 0.11).", "r²SCAN": {"crystal's_gap": 1.81, "highest_filled_level": 0.71, "lowest_empty_level": 0.7, "has_gap": false, "sum_of_the_moments'_sizes_muB": 0.92}, "HSE06": {"crystal's_gap": 2.09, "highest_filled_level": 0.94, "lowest_empty_level": 0.98, "has_gap": false, "sum_of_the_moments'_sizes_muB": 1.32, "bands": [[0.23, 0.55, 1.0, 0.0, 0.85], [0.47, 0.67, 1.0, 0.91, 0.0], [0.53, 0.93, 1.0, 0.0, 0.87], [0.73, 1.17, 0.75, 0.92, 0.0], [0.94, 1.15, 0.25, 0.0, 0.87], [1.16, 1.58, 0.0, 0.0, 0.83], [1.17, 1.53, 0.0, 0.92, 0.0], [1.58, 1.86, 0.0, 0.92, 0.0]]}, "dielectric-dependent r²SCAN hybrid": {"crystal's_gap": 2.35, "highest_filled_level": 1.04, "lowest_empty_level": 1.15, "has_gap": false, "sum_of_the_moments'_sizes_muB": 1.36}}, "structure_in_r²SCAN": {"about": "z is along the line, and y normal to {111}. The atoms nearest to a core are given as element, x, y and z in Å from its middle, and Löwdin charge in e (less the cell's mean). Atoms count as bonded within 1.2 times the crystal's bond, and like ones that share no unlike neighbour within 1.22 times their covalent radii's sum and 1.4 bonds (1.5 if both lack a neighbour). A core is named after the element of most of its oddly bonded atoms.", "cell_ang": [[19.62, -19.74, -0.02], [21.96, 19.74, 0.01], [0.0, 0.0, 8.03]], "As core": {"period_ang": 4.02, "in_8.03_ang_of_line": {"rings_of_3_4_5_or_7_atoms": {"5": 2, "7": 6}, "atoms_without_their_four_usual_neighbours": {"As bonded to 3 Al and 1 As": 4}}, "shortest_and_longest_bonds_ang": {"Al–As": [2.4, 2.54], "As–As": [2.75, 2.75]}, "least_and_greatest_bond_angle_deg": [89, 139], "least_and_greatest_Voronoi_volume_percent_over_the_crystal's": [-5.8, 5.3], "electron's_potential_energy_around_it_over_the_far_atoms'_eV": -0.04, "atoms": ["As -0.80 -0.44 5.68 -0.24", "As -0.80 -0.45 1.66 -0.24", "As 1.62 -0.45 0.36 -0.24", "As 1.62 -0.45 4.38 -0.24", "Al -1.83 0.53 7.74 0.34", "Al -1.83 0.53 3.73 0.34", "Al 2.64 0.52 2.31 0.35", "Al 2.64 0.52 6.33 0.35", "Al -1.24 -2.85 5.88 0.35", "Al -1.24 -2.85 1.87 0.35", "As -1.43 2.97 7.95 -0.35", "As -1.43 2.97 3.94 -0.35", "Al 2.01 -2.86 0.09 0.35", "Al 2.01 -2.86 4.10 0.35", "As 2.25 2.96 6.11 -0.36", "As 2.25 2.96 2.09 -0.36", "As -0.21 -3.75 3.89 -0.36", "As -0.21 -3.75 7.91 -0.36", "Al 0.99 3.72 0.05 0.37", "Al 0.99 3.72 4.07 0.37", "As -4.21 -0.25 3.84 -0.35", "As -4.21 -0.25 7.86 -0.35", "Al -2.61 3.82 1.93 0.35", "Al -2.61 3.82 5.95 0.35"]}, "Al core": {"period_ang": 4.02, "in_8.03_ang_of_line": {"rings_of_3_4_5_or_7_atoms": {"5": 2, "7": 6}, "atoms_without_their_four_usual_neighbours": {"Al bonded to 1 Al and 3 As": 4}}, "shortest_and_longest_bonds_ang": {"Al–As": [2.42, 2.55], "Al–Al": [2.68, 2.68]}, "least_and_greatest_bond_angle_deg": [95, 135], "least_and_greatest_Voronoi_volume_percent_over_the_crystal's": [-5.4, 6.7], "electron's_potential_energy_around_it_over_the_far_atoms'_eV": 0.01, "atoms": ["Al 1.18 0.77 5.56 0.20", "Al 1.18 0.77 1.55 0.20", "Al -1.30 0.77 4.53 0.21", "Al -1.30 0.77 0.51 0.21", "As 2.23 -0.22 7.61 -0.32", "As 2.23 -0.22 3.59 -0.32", "As -2.34 -0.22 2.49 -0.32", "As -2.35 -0.22 6.51 -0.32", "Al 1.84 -2.65 7.93 0.35", "Al 1.84 -2.65 3.91 0.35", "Al -1.91 -2.63 2.12 0.35", "Al -1.91 -2.63 6.14 0.35", "As -0.60 -3.37 4.10 -0.35", "As -0.60 -3.37 0.08 -0.35", "As 1.58 3.16 1.95 -0.35", "As 1.58 3.16 5.96 -0.36", "As -1.76 3.15 4.11 -0.36", "As -1.76 3.15 0.09 -0.36", "Al 0.49 4.01 7.99 0.36", "Al 0.49 4.01 3.98 0.36", "As 3.00 -3.51 5.92 -0.35", "As 3.00 -3.51 1.91 -0.35", "Al 4.60 0.58 7.82 0.36", "Al 4.60 0.58 3.80 0.36"]}}, "notes_on_the_results": {"doubts": ["In r²SCAN this cell has little or no gap, so its energy and structure may depend on the few k-points along the line, and a hybrid's gap or moments there can be false.", "The DFT code warned of uneven_filling in the dielectric-dependent r²SCAN hybrid."]}, "run_times": ["r²SCAN relaxations of a clean dipole's atoms and cell, in the DFT code, 3 runs (288 atoms): 569 to 3,376 s each on 16 vCPUs (AMD EPYC).", "r²SCAN band edges of a clean dipole, in the DFT code, 2 runs (288 atoms): 158 to 252 s each on 16 vCPUs (AMD EPYC).", "r²SCAN band edges of a clean dipole, in the DFT code (288 atoms): 50 s on one H200.", "r²SCAN single point of a clean dipole, with a search for lower electronic states, in the DFT code (288 atoms): 1,204 s on 16 vCPUs (AMD EPYC).", "HSE06 single point of a clean dipole, with a search for lower electronic states, in the DFT code (288 atoms): 47 s on one H200.", "dielectric-dependent r²SCAN hybrid single point of a clean dipole, with a search for lower electronic states, in the DFT code (288 atoms): 62 s on one H200.", "r²SCAN relaxations of the stacking fault alone, in the DFT code (12 atoms): 42 s on 8 vCPUs (AMD EPYC).", "a search for other forms of the cores, with the learned potential PET-MAD, 2 runs (288 atoms): 333 to 395 s each on 16 vCPUs (AMD EPYC, Intel Xeon).", "r²SCAN single point of the perfect supercell, with a search for lower electronic states, in the DFT code (288 atoms): 151 s on 16 vCPUs (AMD EPYC).", "HSE06 single point of the perfect supercell, with a search for lower electronic states, in the DFT code (288 atoms): 22 s on one H200.", "dielectric-dependent r²SCAN hybrid single point of the perfect supercell, with a search for lower electronic states, in the DFT code (288 atoms): 31 s on one H200."]}